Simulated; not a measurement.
{"formula": "Y2SiAt2", "space_group": "R-3m", "property": "a calculation that gave no result", "of": {"calculation": "an absorption spectrum with spin–orbit coupling", "settings": {"gap": "HSE06", "wavelength": 589, "thickness": 500}}, "method": {"name": "an absorption spectrum with spin–orbit coupling, for the crystal as relaxed in r²SCAN+rVV10", "program": "dft"}, "notes": ["The remaining notes are on the crystal's structure and ground state.", "Nearly all the compounds of At from which the hull is built are copies of like elements' compounds, so a missing competing phase is likelier than usual.", "Spin–orbit coupling, left out unless a result names it, is strong in At. In our r²SCAN tests it raised four astatides' formation energies by 0.2 eV per At atom, lowered KAtF₄'s by as much, and narrowed the astatides' gaps by up to 0.9 eV.", "The ground state's two gaps alone don't show whether spin–orbit coupling has inverted the bands.", "With spin–orbit coupling a gap in r²SCAN+rVV10 is usually too narrow, unless the bands are inverted, so it needn't be nearer the real one than the gap without."], "caution": "The crystal's structure or ground state is in some doubt; see the notes after the results.", "structure": {"cell": {"a": 4.244, "c": 32.411}, "sites": [["Y", "6c", 0, 0, 0.3807], ["Si", "3a", 0, 0, 0], ["At", "6c", 0, 0, 0.2207]], "relaxed_in": "r²SCAN+rVV10", "starting_structure": "a guess, made by putting other elements into another crystal's structure, with its cell estimated from like compounds, by learned potentials and a fit to DFT's volumes"}, "ground_state": {"method": "r²SCAN+rVV10", "program": "dft", "energy_above_hull_meV_per_atom": 0, "magnetic_order": "none"}, "notes_on_the_results": {"notes": ["With spin–orbit coupling r²SCAN's bands have no gap, against 0.27 eV without it, and a metal's spectrum with the coupling hasn't been set up here.", "The remaining notes are on the crystal's structure and ground state.", "In r²SCAN+rVV10, a gap as narrow as this crystal's is often half the real one, or less."]}, "run_times": {"this_calculation": ["r²SCAN single point, 2 runs (5 atoms): 2 s (64 k-points) and 5 s (338 k-points) on 4 vCPUs (AMD EPYC).", "r²SCAN single point with band energies, 2 runs (5 atoms, 169 k-points): 4 s (bands at 8 k-points) and 7 s (bands at 89 k-points) on 4 vCPUs (AMD EPYC).", "r²SCAN+SOC single point with band energies (5 atoms, 100 k-points, with a search for the band edges over many further k-points): 40 s on 16 vCPUs (AMD EPYC).", "Together these used 12 vCPU-minutes."]}}